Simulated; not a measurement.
{"formula": "Y3BiO3", "space_group": "C2/m", "property": "Seebeck coefficient against doping and temperature", "of": {"carriers": "holes"}, "method": {"name": "Boltzmann equation at a constant relaxation time, on r²SCAN's bands with spin–orbit coupling", "program": "The DFT code and BoltzTraP2 26.3.1", "known_error": "In our tests on 18 doped crystals with gaps under 1 eV in r²SCAN, it missed 76 measured coefficients by 24 μV/K in the median, and nine in ten by under 100. Our checks add no k-points between the lines that a note describes, so a value can occasionally be off by several times what they show, above all where many bands cross near an edge, as in a supercell."}, "notes": ["The undoped values hang on the gap, and the coefficient above all on the assumption that electrons and holes have the same relaxation time. At 300 K they hold only for a perfect crystal, since a real one's defects can outnumber so few carriers.", "Each mass is that of one parabolic band with as many holes and the same conductivity or Seebeck coefficient. Those are of the holes alone, and count the undoped crystal's own among them.", "While one sign of carrier conducts, the coefficient depends on how the relaxation time changes with energy, and not on its length. The second set of values has scattering in proportion to the density of states, which in doped crystals missed measurements by more, nearly always falling short, and sometimes had the wrong sign.", "The highest power factor is sought among the dopings of 10¹⁷ to 10²¹ per cm³ that give the coefficient the carriers' own sign, and leave the Fermi level within 0.5 eV of the gap.", "Doping only moves the Fermi level in the static crystal's bands, which is crude at 10²¹ per cm³. Phonon drag and polarons are left out, and whether the crystal can be so doped or so heated isn't calculated."], "caution": "Some of these results are doubtful; see the notes after them.", "structure": {"cell": {"a": 13.114, "b": 3.897, "c": 11.737, "beta": 118.43}, "sites": [["Y", "4i", 0.1221, 0, 0.4403], ["Y", "4i", 0.1291, 0, 0.9038], ["Y", "4i", 0.3459, 0, 0.795], ["Bi", "4i", 0.3815, 0, 0.3197], ["O", "4i", 0.0623, 0, 0.1911], ["O", "4i", 0.3108, 0, 0.5922], ["O", "4i", 0.3374, 0, 0.9857]], "relaxed_in": "r²SCAN", "starting_structure": "a guess, made by putting other elements into another crystal's structure, and relaxing or resizing it with learned potentials"}, "values": {"net_doping_per_cm3": [1e+18, 1e+19, 1e+20, 1e+21], "seebeck_coefficient_microvolt_per_K": {"300 K": [529, 331, 143, 32], "600 K": [394, 389, 214, 57], "900 K": [284, 296, 248, 76]}, "seebeck_coefficient_with_scattering_by_density_of_states_microvolt_per_K": {"300 K": [505, 307, 118, 32], "600 K": [443, 369, 186, 64], "900 K": [329, 321, 230, 88]}, "seebeck_coefficient_by_axis_microvolt_per_K": {"best conducting": {"300 K": [530, 332, 144, 33], "600 K": [452, 398, 216, 58], "900 K": [334, 332, 252, 77]}, "second": {"300 K": [494, 296, 110, 2], "600 K": [-303, 177, 188, 6], "900 K": [-277, -229, 138, 16]}, "third": {"300 K": [532, 335, 128, 7], "600 K": [-17, 240, 154, 15], "900 K": [-120, -62, 114, 24]}}, "conductivity_over_relaxation_time_1e18_per_ohm_m_s": {"300 K": [0.092, 0.92, 8.9, 75], "600 K": [0.35, 0.95, 8.4, 73], "900 K": [2.2, 2.5, 8.4, 71]}, "conductivity_over_relaxation_time_by_axis_1e18_per_ohm_m_s": {"best conducting": {"300 K": [0.26, 2.6, 26, 220], "600 K": [0.94, 2.7, 24, 220], "900 K": [5.9, 7.0, 25, 210]}, "second": {"300 K": [0.0078, 0.077, 0.63, 2.7], "600 K": [0.06, 0.067, 0.51, 2.4], "900 K": [0.38, 0.35, 0.48, 2.1]}, "third": {"300 K": [0.0057, 0.057, 0.55, 1.7], "600 K": [0.033, 0.061, 0.41, 1.5], "900 K": [0.2, 0.2, 0.36, 1.3]}}, "undoped_seebeck_coefficient_microvolt_per_K": {"300 K": 638, "600 K": 374, "900 K": 282}, "undoped_seebeck_coefficient_with_scattering_by_density_of_states_microvolt_per_K": {"300 K": 822, "600 K": 448, "900 K": 330}, "undoped_seebeck_coefficient_by_axis_microvolt_per_K": {"best conducting": {"300 K": 796, "600 K": 450, "900 K": 334}, "second": {"300 K": -612, "600 K": -358, "900 K": -282}, "third": {"300 K": -8, "600 K": -90, "900 K": -126}}, "undoped_conductivity_over_relaxation_time_1e18_per_ohm_m_s": {"300 K": 0.0014, "600 K": 0.3, "900 K": 2.1}, "undoped_conductivity_over_relaxation_time_by_axis_1e18_per_ohm_m_s": {"best conducting": {"300 K": 0.0036, "600 K": 0.82, "900 K": 5.8}, "second": {"300 K": 0.00037, "600 K": 0.064, "900 K": 0.38}, "third": {"300 K": 0.00018, "600 K": 0.033, "900 K": 0.2}}, "undoped_carriers_of_each_sign_per_cm3": {"300 K": 1.3e+16, "600 K": 3.1e+18, "900 K": 2.3e+19}, "fermi_level_below_the_valence_band_top_eV": {"300 K": [-0.1, -0.04, 0.04, 0.27], "600 K": [-0.18, -0.12, 0.01, 0.27], "900 K": [-0.17, -0.15, -0.04, 0.27]}, "conductivity_mass_in_electron_masses": {"300 K": [0.31, 0.31, 0.32, 0.38], "600 K": [0.33, 0.33, 0.33, 0.38], "900 K": [0.35, 0.35, 0.35, 0.39]}, "seebeck_mass_in_electron_masses": {"300 K": [1.3, 1.3, 1.2, 1.1], "600 K": [1.2, 1.2, 1.2, 0.97], "900 K": [1.1, 1.1, 1.1, 0.88]}, "highest_power_factor_over_relaxation_time_1e10_W_per_m_K2_s": {"300 K": 18, "600 K": 43, "900 K": 65}, "doping_at_that_power_factor_per_cm3": {"300 K": 9e+19, "600 K": 2e+20, "900 K": 3e+20}, "seebeck_coefficient_at_that_power_factor_microvolt_per_K": {"300 K": 154, "600 K": 155, "900 K": 162}, "gap_of_these_bands_eV": 0.46}, "ground_state": {"method": "r²SCAN", "program": "dft", "energy_above_hull_meV_per_atom": 36, "magnetic_order": "none"}, "notes_on_the_results": {"notes": ["The undoped crystal's own electrons and holes change the coefficient by 10 μV/K or more up to 10¹⁹ per cm³ at 600 K and up to 10¹⁹ at 900 K, and the second set's often at heavier doping and lower temperature too. Those values hang on the gap, and on giving electrons and holes the same relaxation time. r²SCAN usually makes a gap too narrow. HSE06 gives these bands a gap of 0.70 eV.", "The bands have a gap of 0.46 eV, against a gap of 0.48 eV without spin–orbit coupling.", "Within 0.3 eV of their top, the valence bands have maxima at the zone-boundary point k = (0, 0, 0.5) (one valley) and at Γ (one valley, 0.15 eV lower). Here k is in the reciprocal axes of the conventional cell. Valleys with a barrier of under 15 meV between them count as one. Where two bands cross, the interpolation can make the crossing look like a valley.", "The sums count the calculated bands' states within 1.2 eV of the band edges, with BoltzTraP2's limit on the Fermi function's argument (fd._FD_XMAX) set to 60. For the second set, our script finds the mean squared velocity at each energy in bins of 0.005 meV, on up to eight randomly shifted k-meshes.", "BoltzTraP2 interpolated the bands from 1,998 k-points that symmetry leaves distinct, and misses further points near the edges by about 1 meV. The crystal's lattice planes lie up to 10.3 Å apart, so each k-point near a band edge was put on a line of 16 across the zone, at right angles to those planes. As a check, the sums were repeated with lines of half as many, and with a Fourier series that is smoother from one line to the next, each time with other random shifts. That changes the given tables of Seebeck coefficients and conductivities by 1% or less, with a coefficient's size taken as at least 86 μV/K and at most 500.", "The values without an axis are for grains of all orientations side by side. In so low a symmetry the axes are the conductivity's principal ones, which are found anew at each doping and temperature. It can conduct under 5% as well along the second and along the third as it does at best, so the coefficient there is of little use, and a few carriers of the other sign can set it.", "The remaining notes are on the crystal's structure and ground state.", "In r²SCAN, a gap as narrow as this crystal's is often half the real one, or less."]}, "run_times": {"this_property": ["r²SCAN+SOC single point with band energies, 10 runs (14 atoms, 80 k-points): from 30 s (bands at 51 k-points) to 5.3 min (bands at 225 k-points) on 16 vCPUs, summing to 18 min.", "BoltzTraP2, band interpolation and Boltzmann transport (14 atoms, 9 bands, 1,998 irreducible k-points): 2.4 min on 16 vCPUs (AMD EPYC).", "BoltzTraP2, band interpolation and Boltzmann transport, 2 runs (14 atoms, 9 bands): 2.1 min (1,998 irreducible k-points) and 2.1 min (1,224 irreducible k-points) on 4 vCPUs (AMD EPYC).", "BoltzTraP2, band interpolation and search for valleys (14 atoms, 9 bands, 657 irreducible k-points): 21 s on 4 vCPUs (AMD EPYC).", "Together these used 5.8 vCPU-hours."]}}